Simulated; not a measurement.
{"formula": "ZrS", "space_group": "P6_3/mmc", "property": "orbital make-up of the electronic states", "method": {"name": "r²SCAN, with Löwdin's projections of the states", "program": "our DFT code", "known_error": "In our tests on 61 crystals, our DFT code and VASP agreed within 0.05 eV on a centre and 1 point on a share nine times in ten, but another choice of orbitals often changes a share by 10 to 60% of itself, and typically moves a centre by 0.1 eV, or by 0.3 for an early metal's d and 0.7 for a metal's p."}, "notes": ["Our DFT code projects the states on free atoms' orbitals, made orthogonal by Löwdin's method, and our own script averages over energy, so counts and shares are approximate.", "A shell's centre is the mean energy of the middle 80% of its filled states, over all its element's atoms, and its marks are the means around their 10% and 90% points. Its count includes its share of the bonds, so a formally empty shell has one too.", "Energies are from the Fermi level, and states are counted down to −17 eV. A shell may have gaps between its marks, so its centre is a mean and needn't be a level. Weight in a distant band can pull a mark far out, and the centre too.", "Densities of states are of both spins, and are converged to about 5%, except beside narrow peaks and in dips. Those at the Fermi level are averaged over about 0.1 eV, so beside a steep edge they take in its tail.", "The rest of the states lies in shells that aren't named, such as most elements' outer s, or in no orbital, as between the atoms. Most metals' empty p shells aren't projected on, so their neighbours' counts and shares take in part of that weight."], "values": {"filled_shells": {"Zr 4d": {"electrons_per_atom": 3.2, "centre_eV": -3.15, "lower_mark_eV": null, "upper_mark_eV": -0.5}, "S 3p": {"electrons_per_atom": 4.5, "centre_eV": -5.44, "lower_mark_eV": -6.9, "upper_mark_eV": -3.8}}, "states_at_the_fermi_level_per_eV_per_atom": 0.42, "mean_states_per_eV_per_atom_in_ranges_from_the_fermi_level": {"−1.5 to 0 eV": 0.5, "−0.3 to 0 eV": 0.31, "0 to 0.3 eV": 0.38, "0 to 1.5 eV": 0.58}, "shares_at_the_fermi_level_percent": {"Zr 4d": 88, "S 3p": 6, "the rest": 6}, "states_at_the_fermi_level_per_eV_per_atom_of_its_element": {"Zr 4d": 0.74, "S 3p": 0.048}}, "structure": {"cell": {"a": 3.403, "c": 7.069}, "sites": [["Zr", "2a", 0, 0, 0], ["S", "2c", "1/3", "2/3", 0.25]], "relaxed_in": "r²SCAN", "starting_structure": "a guess, made by putting other elements into a known structure and scaling its cell"}, "ground_state": {"method": "r²SCAN", "program": "our DFT code", "energy_above_hull_meV_per_atom": 104, "magnetic_order": "none"}, "notes_on_the_results": {"notes": ["Part of Zr 4d lies far down, among the s bands, which pull its lower mark down to −9.3 eV, so that isn't given as a value.", "Within 1.5 eV of the Fermi level the density of states, per eV and atom and averaged over about 0.1 eV, is highest (0.75) at +1.30 eV. Within 1.5 eV of the Fermi level it is lowest (0.25) at −0.25 eV.", "The remaining notes are on the crystal's structure and ground state.", "The crystal's relaxation began in space group Pnma with 8 atoms in the primitive cell, and ended within 0.03 Å of the higher symmetry of space group P6_3/mmc.", "The crystal lies 104 meV per atom above another structure of this formula, one built by analogy with a form of HfS, in space group P-6m2."]}, "run_times": {"this_property": ["Our DFT code, r²SCAN single point with density of states (4 atoms, 720 k-points, 4,840-point k-mesh for the density of states): 11 s on 4 vCPUs (AMD EPYC)."]}}